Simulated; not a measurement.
{"formula": "Na2Hf(BO3)2", "space_group": "R-3", "property": "effective masses", "method": {"name": "r²SCAN without spin–orbit coupling or phonons, as the bare bands' conductivity masses, averaged over each edge's carriers at 300 K", "program": "The DFT code and BoltzTraP2 26.3.1", "known_error": "We have no test on bands as narrow as its holes', whose masses depend strongly on the functional, and whose real carriers often hop as small polarons, while in our tests the electrons' masses of 12 semiconductors were 8% off HSE06's."}, "notes": ["A carrier's mass is the harmonic mean over directions.", "The distance to the next band is the least at one k-point, among the states within 0.1 eV of the edge.", "Coordinates of k are in the reciprocal axes of the conventional cell.", "The remaining notes are on the crystal's structure and ground state.", "The gap in r²SCAN is typically 20 to 30% too narrow, by our tests."], "values": {"electron_mass_mₑ": 0.72, "electron_masses_by_direction_mₑ": {"in the ab plane": 0.94, "along c": 0.49}, "electron_density_of_states_mass_mₑ": 0.73, "effective_density_of_conduction_states_at_300_K_per_cm3": 1.5e+19, "conduction_bottom_at": "Γ", "distance_to_the_next_conduction_band_eV": 0.42, "hole_mass_mₑ": 3.4, "hole_masses_by_direction_mₑ": {"in the ab plane": 2.5, "along c": 10}, "hole_density_of_states_mass_mₑ": 9.0, "effective_density_of_valence_states_at_300_K_per_cm3": 6.7e+20, "valence_top_at": "zone-boundary point k = (0.5, 0, 0.5)", "distance_to_the_next_valence_band_eV": 0.13}, "structure": {"cell": {"a": 5.061, "c": 16.519}, "sites": [["Na", "6c", 0, 0, 0.1983], ["Hf", "3a", 0, 0, 0], ["B", "6c", 0, 0, 0.409], ["O", "18f", 0.0318, 0.4398, 0.2568]], "relaxed_in": "r²SCAN", "starting_structure": "a guess, made by putting other elements into another crystal's structure, and relaxing or resizing it with learned potentials"}, "ground_state": {"method": "r²SCAN", "program": "dft", "energy_above_hull_meV_per_atom": 0, "magnetic_order": "none"}, "run_times": {"this_property": ["r²SCAN single point with band energies (11 atoms, 81 k-points, bands at 78 k-points): 11 s on 4 vCPUs (AMD EPYC).", "r²SCAN single point with band energies, 4 runs (11 atoms, 81 k-points): from 6 s (bands at 161 k-points) to 10 s (bands at 320 k-points) on 16 vCPUs, summing to 31 s.", "BoltzTraP2, band interpolation and Boltzmann transport (11 atoms, 4 bands, 501 irreducible k-points): 8 s on 4 vCPUs (Intel Xeon).", "Together these used 9.5 vCPU-minutes."]}}